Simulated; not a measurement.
{"formula": "Na5TlS4", "space_group": "P2_1/m", "property": "Bader charges", "method": {"name": "r²SCAN, with Bader's analysis of the density", "program": "our DFT code", "known_error": "In our tests on over 100 crystals, our DFT code's and VASP's mean charges of an element differed by 0.01 e in the median, and by about 0.3 e at most, in perchlorates, where our DFT code's match a calculation with all the electrons."}, "notes": ["A Bader charge is not an oxidation state: in a salt it's usually smaller, and in an alloy it also counts how the atoms share the space.", "Our own script averages the atoms' charges, and gives any maximum of the density on a bond between two like atoms of a non-metal or metalloid to those atoms.", "The values leave out spin–orbit coupling.", "The remaining notes are on the crystal's structure and ground state.", "The gap in r²SCAN is typically 20 to 30% too narrow, by our tests."], "values": {"mean_charges_e": {"Na": 0.85, "Tl": 0.85, "S": -1.27}, "mean_basin_volumes_Å3": {"Na": 10.0, "Tl": 24.6, "S": 40.1}}, "structure": {"cell": {"a": 6.789, "b": 8.854, "c": 7.83, "beta": 90.79}, "sites": [["Na", "2a", 0, 0, 0], ["Na", "2e", 0.0166, 0.25, 0.4751], ["Na", "2e", 0.3323, 0.25, 0.8368], ["Na", "4f", 0.3444, 0.5155, 0.3344], ["Tl", "2e", 0.6372, 0.25, 0.1726], ["S", "2e", 0.2593, 0.25, 0.1757], ["S", "2e", 0.7642, 0.25, 0.8684], ["S", "4f", 0.2319, 0.5149, 0.6702]], "relaxed_in": "r²SCAN", "starting_structure": "a guess, made by putting other elements into another crystal's structure, and relaxing or resizing it with learned potentials"}, "ground_state": {"method": "r²SCAN", "program": "our DFT code", "energy_above_hull_meV_per_atom": 0, "magnetic_order": "none"}, "run_times": {"this_property": ["Our DFT code, r²SCAN single point with Bader charges (20 atoms, 90 k-points): 16 s on 16 vCPUs (AMD EPYC)."]}}